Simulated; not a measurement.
{"formula": "Ba3SrBiO6", "space_group": "R-3", "property": "Bader charges", "method": {"name": "r²SCAN, with Bader's analysis of the density", "program": "our DFT code", "known_error": "In our tests on over 100 crystals, our DFT code's and VASP's mean charges of an element differed by 0.01 e in the median, and by about 0.3 e at most, in perchlorates, where our DFT code's match a calculation with all the electrons."}, "notes": ["Sites are numbered by element in the order of the structure's list, and are given only where an element's atoms differ by 0.05 e or more.", "A Bader charge is not an oxidation state: in a salt it's usually smaller, and in an alloy it also counts how the atoms share the space.", "Our own script averages the atoms' charges, and gives any maximum of the density on a bond between two like atoms of a non-metal or metalloid to those atoms.", "The values leave out spin–orbit coupling."], "structure": {"cell": {"a": 10.605, "c": 12.554}, "sites": [["Ba", "18f", 0.0043, 0.3608, 0.2489], ["Sr", "6c", 0, 0, 0.2524], ["Bi", "3a", 0, 0, 0], ["Bi", "3b", 0, 0, 0.5], ["O", "18f", 0.0183, 0.1858, 0.3837], ["O", "18f", 0.0273, 0.8525, 0.899]], "relaxed_in": "r²SCAN", "starting_structure": "a guess, made by putting other elements into another crystal's structure, and relaxing or resizing it with learned potentials"}, "values": {"mean_charges_e": {"Ba": 1.54, "Sr": 1.54, "Bi": 2.06, "O": -1.37}, "charges_of_unlike_sites_e": {"Bi1": 2.41, "Bi2": 1.7, "O1": -1.41, "O2": -1.33}, "mean_basin_volumes_Å3": {"Ba": 24.8, "Sr": 17.4, "Bi": 14.6, "O": 16.2}}, "ground_state": {"method": "r²SCAN", "program": "our DFT code", "energy_above_hull_meV_per_atom": 7, "magnetic_order": "none"}, "notes_on_the_results": {"notes": ["The remaining notes are on the crystal's structure and ground state.", "At its size, the gap in r²SCAN is typically 20 to 40% too narrow, by our tests, and can be under half the real one."]}, "run_times": {"this_property": ["Our DFT code, r²SCAN single point with Bader charges (22 atoms, 108 k-points): 11 s on 16 vCPUs (AMD EPYC)."]}}